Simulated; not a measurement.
{"formula": "Sr3LaP3", "space_group": "P2_13", "property": "effective masses", "method": {"name": "r²SCAN+rVV10 without spin–orbit coupling or phonons, as the bare bands' conductivity masses, averaged over each edge's carriers at 300 K", "program": "The DFT code and BoltzTraP2 26.3.1", "known_error": "In our tests against HSE06 with spin–orbit coupling, r²SCAN's mean masses were 8% off for the electrons of 12 semiconductors and 13% off for the holes of nine, which were mostly too light."}, "notes": ["The distance to the next band is the least at one k-point, among the states within 0.1 eV of the edge.", "Spin–orbit coupling splits a degenerate valence top, and in our tests on nine cubic crystals made the holes' density-of-states mass 1.8 times lighter.", "The remaining notes are on the crystal's structure and ground state.", "The gap in r²SCAN+rVV10 is typically 20 to 30% too narrow, by our tests."], "structure": {"cell": {"a": 9.18}, "sites": [["Sr", "4a", 0.0658, 0.0658, 0.0658], ["Sr", "4a", 0.5692, 0.5692, 0.5692], ["Sr", "4a", 0.8138, 0.8138, 0.8138], ["La", "4a", 0.3126, 0.3126, 0.3126], ["P", "12b", 0.0079, 0.2505, 0.3783]], "relaxed_in": "r²SCAN+rVV10", "starting_structure": "a guess, made by putting other elements into another crystal's structure, and relaxing or resizing it with learned potentials"}, "values": {"electron_mass_mₑ": 1.1, "electron_density_of_states_mass_mₑ": 1.8, "effective_density_of_conduction_states_at_300_K_per_cm3": 6.3e+19, "conduction_bottom_at": "Γ", "distance_to_the_next_conduction_band_eV": 0.0, "hole_mass_mₑ": 0.53, "hole_density_of_states_mass_mₑ": 1.0, "effective_density_of_valence_states_at_300_K_per_cm3": 2.5e+19, "valence_top_at": "Γ", "distance_to_the_next_valence_band_eV": 0.0}, "ground_state": {"method": "r²SCAN+rVV10", "program": "dft", "energy_above_hull_meV_per_atom": 7, "magnetic_order": "none"}, "notes_on_the_results": {"notes": ["Two bands meet at the conduction bottom.", "Three bands meet at the valence top.", "The remaining notes are on the crystal's structure and ground state.", "The crystal lies 7 meV per atom above another structure of this formula, one from our own calculations in space group R3c."]}, "run_times": {"this_property": ["r²SCAN+rVV10 single point with band energies, 6 runs (28 atoms, 3×3×3 k-mesh): from 27 s (bands at 20 k-points) to 3.0 min (bands at 320 k-points) on 16 vCPUs, summing to 8.1 min.", "BoltzTraP2, band interpolation and Boltzmann transport (28 atoms, 11 bands, 148 irreducible k-points): 9 s on 4 vCPUs (AMD EPYC).", "Together these used 2.2 vCPU-hours."]}}